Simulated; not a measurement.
{"series": "Ordered monolayers: R = benzyl; R–PO(OH)₂ → RPO₃H* + ½ H₂", "what_changes": "the face", "about": "These values are gathered from the members' own records, and the series may have further members that aren't given here. A pair of members is compared in the methods that have both. The methods disagree on it if two put it in opposite orders, each by more than any stated margin, and it's otherwise too close to tell if one is within that margin. Signs are counted likewise. A percentage is null where the mean size is within the margin. Agreement between methods doesn't show that they're right.", "quantities": [{"quantity": "the energy of the equation, per molecule, in eV"}, {"quantity": "the change of work function, in eV", "methods_and_checks": ["Plane-wave PAW DFT in VASP 6.6.1, at 0 K with no vibrations. rev-vdW-DF2 relaxed the structures, and r²SCAN+rVV10, optB88-vdW and BEEF-vdW are single points on those. Each member's value is that of its density nearest to close packing, of up to three, leaving out any so crowded that a sparser layer is over 0.1 eV lower per molecule and lower even per area, and if possible any with an unbound molecule. Its note gives that density, which also moves its values. These calculations missed our marks against measured monolayers, as their changes of work function are off by 69 to 87%, mostly too negative, and their energies are unchecked. A second, harder search of 55 random layers found a packing over 0.1 eV lower for 3 of them, by up to 0.3 eV (16%). It moved their changes of work function, which depend strongly on the packing, by about 0.14 eV (12%) on average, and by up to 1.6 eV."], "members": [{"member": "bare Ag(111)", "note": "At 4.63 molecules per nm².", "rev-vdW-DF2": -0.09, "r²SCAN+rVV10": 0.01, "optB88-vdW": -0.03, "BEEF-vdW": 0.12}, {"member": "bare Al(111)", "note": "At 4.15 molecules per nm². This slab is thin: in single points with six more planes, three layers bound 0.05 to 0.14 eV (3 to 4%) more weakly, and their changes of work function were up to 0.1 eV (8%) more negative.", "rev-vdW-DF2": -1.61, "r²SCAN+rVV10": -1.72, "optB88-vdW": -1.58, "BEEF-vdW": -1.55}, {"member": "bare Au(111)", "note": "At 4.58 molecules per nm².", "rev-vdW-DF2": -0.29, "r²SCAN+rVV10": -0.1, "optB88-vdW": -0.24, "BEEF-vdW": -0.04}, {"member": "bare Co(0001)", "note": "At 4.76 molecules per nm².", "rev-vdW-DF2": -1.54, "r²SCAN+rVV10": -1.55, "optB88-vdW": -1.47, "BEEF-vdW": -1.37}, {"member": "bare Ir(111)", "note": "At 4.49 molecules per nm². ", "rev-vdW-DF2": -2.19, "r²SCAN+rVV10": -2.16, "optB88-vdW": -2.14, "BEEF-vdW": -2.02}, {"member": "bare Mo(110)", "note": "At 4.77 molecules per nm².", "rev-vdW-DF2": -2.33, "r²SCAN+rVV10": -2.39, "optB88-vdW": -2.31, "BEEF-vdW": -2.15}, {"member": "bare Ni(111)", "note": "At 4.81 molecules per nm².", "rev-vdW-DF2": -1.08, "r²SCAN+rVV10": -0.97, "optB88-vdW": -1.02, "BEEF-vdW": -0.9}, {"member": "bare NiAl(110)", "note": "At 4.33 molecules per nm².", "rev-vdW-DF2": -1.66, "r²SCAN+rVV10": -1.76, "optB88-vdW": -1.65, "BEEF-vdW": -1.61}, {"member": "bare Pt(111)", "note": "At 4.28 molecules per nm².", "rev-vdW-DF2": -1.84, "r²SCAN+rVV10": -1.78, "optB88-vdW": -1.78, "BEEF-vdW": -1.65}, {"member": "bare Rh(111)", "note": "At 4.60 molecules per nm².", "rev-vdW-DF2": -1.87, "r²SCAN+rVV10": -1.77, "optB88-vdW": -1.82, "BEEF-vdW": -1.64}, {"member": "bare Ru(0001)", "note": "At 4.54 molecules per nm².", "rev-vdW-DF2": -2.46, "r²SCAN+rVV10": -2.43, "optB88-vdW": -2.41, "BEEF-vdW": -2.25}, {"member": "bare RuAl(110)", "note": "At 3.99 molecules per nm².", "rev-vdW-DF2": -1.41, "r²SCAN+rVV10": -1.41, "optB88-vdW": -1.38, "BEEF-vdW": -1.29}, {"member": "bare Ta(110)", "note": "At 4.35 molecules per nm².", "rev-vdW-DF2": -2.39, "r²SCAN+rVV10": -2.57, "optB88-vdW": -2.37, "BEEF-vdW": -2.33}, {"member": "bare TiN(100)", "note": "At 4.48 molecules per nm².", "rev-vdW-DF2": 0.59, "r²SCAN+rVV10": 0.74, "optB88-vdW": 0.63, "BEEF-vdW": 0.71}, {"member": "bare W(110)", "note": "At 4.72 molecules per nm².", "rev-vdW-DF2": -2.62, "r²SCAN+rVV10": -2.73, "optB88-vdW": -2.59, "BEEF-vdW": -2.51}], "agreement": {"margin": 0.3, "all methods": {"on_each_member's_sign": {"agree": 13, "disagree": 0, "too_close_to_tell": 2}, "on_each_pair's_order": {"agree": 82, "disagree": 0, "too_close_to_tell": 23}}, "r²SCAN+rVV10 against rev-vdW-DF2": {"on_each_member's_sign": {"agree": 13, "disagree": 0, "too_close_to_tell": 2}, "on_each_pair's_order": {"agree": 82, "disagree": 0, "too_close_to_tell": 23}, "mean_difference": 0.0133, "mean_absolute_difference_as_percent_of_the_mean_size": 5.6, "mean_absolute_difference_in_changes_between_members_as_percent_of_their_mean_size": 12.1}, "optB88-vdW against rev-vdW-DF2": {"on_each_member's_sign": {"agree": 13, "disagree": 0, "too_close_to_tell": 2}, "on_each_pair's_order": {"agree": 83, "disagree": 0, "too_close_to_tell": 22}, "mean_difference": 0.042, "mean_absolute_difference_as_percent_of_the_mean_size": 2.6, "mean_absolute_difference_in_changes_between_members_as_percent_of_their_mean_size": 2.0}, "BEEF-vdW against rev-vdW-DF2": {"on_each_member's_sign": {"agree": 13, "disagree": 0, "too_close_to_tell": 2}, "on_each_pair's_order": {"agree": 82, "disagree": 0, "too_close_to_tell": 23}, "mean_difference": 0.154, "mean_absolute_difference_as_percent_of_the_mean_size": 9.6, "mean_absolute_difference_in_changes_between_members_as_percent_of_their_mean_size": 7.1}}}]}